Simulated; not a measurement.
{"material": "Fm-3m K₂SnCl₆(100) on P2₁3 RuSi(100)", "family": "junctions of semiconductors and insulators", "design": {"substrate": "RuSi", "film": "K2SnCl6", "fit": 1}, "method": "Our DFT code. r²SCAN+rVV10 with PAW at 480 eV and a dipole correction, on two stoichiometric slabs that meet at one interface, in vacuum. A metal's slab is about 12 Å thick, and another's about 18 to 22 Å, or less in the densest crystals. The learned potential PET-MAD, with D3, thins the strained film, relaxes each slab's far face, and searches the placings of a few stored endings. It moves a magnetic metal, and some other magnets, only as a whole, and those thin as a usual metal does. For up to three pairs of endings, DFT then relaxes up to 6 Å on each side of the interface, with the rest of the film rigid, and the same atoms of each slab alone. The values are those of the pair with the highest work of separation less the cost of its two cuts, which is the potential's less what the bare slabs gain in DFT. Band edges are the unstrained bulk crystals' in HSE06, plus spin–orbit shifts from r²SCAN in VASP where an element is as heavy as Cu (in a magnet, only with Se, Br, Te or I). They are lined up by the atoms' potentials in each slab's middle, and followed to the interface along any field there. Where a metal's carriers enter r²SCAN's own bands, they are read just behind the relaxed atoms. The crystals were relaxed once beforehand in VASP's r²SCAN+rVV10, and PET-MAD ranked their faces.", "check_against_measurements": {"summary": "The valence offsets were compared with published measurements on 103 pairs, whatever face was measured, and the conduction offsets on 40, many of them derived from measured gaps. They were 0.91 and 0.93 eV off (root mean square). Half of the valence offsets were within 0.38 eV, but 19 missed by over 1 eV, and the worst by 3.9 eV. Sorted afterwards, those with a face that is said to be made neutral by a partly filled plane, or with a warning of a field, did no better than predicting no change, and those with a gap of over 6 eV were about 1.2 eV off. The work and the dipole are unchecked. About a fifth of the library was added after this comparison: most of its magnets, ordered alloys and semimetals, every crystal of over 24 atoms, and those with Pr, Nd or a noble gas.", "properties": {"valence offset": {"bar": "missed, with a mean error in a change of 0.92 eV, against a bar of 0.35 and 1.76 for predicting no change", "least_change_taken_as_resolved": "0.95 eV"}, "conduction offset": {"bar": "missed, with a mean error in a change of 0.70 eV, against a bar of 0.35 and 1.42 for predicting no change", "least_change_taken_as_resolved": "0.95 eV"}}}, "known_limit": "Our DFT code often warns that a k-mesh, which is shifted off Γ, lacks the crystal's symmetry. For 107 bulk crystals with that warning, the HSE06 gaps were within 0.1 eV of VASP's. Its effect on the slabs is untested.", "no_result": "In the learned potential PET-MAD the two crystals' atoms mix at once, so the search found no abrupt interface.", "run_times": ["r²SCAN+rVV10 potentials and edges of a bulk crystal in our DFT code, 2 runs (8 to 9 atoms): 5 to 6 s each on 16 vCPUs (AMD EPYC).", "HSE06 band edges of a bulk crystal in our DFT code, 2 runs (8 to 9 atoms): 8 to 9 s each on 16 vCPUs (AMD EPYC)."]}